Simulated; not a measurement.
{"formula": "Ti4IrBi2", "space_group": "I4/mcm", "property": "orbital make-up of the electronic states", "method": {"name": "r²SCAN, with Löwdin's projections of the states", "program": "our DFT code", "known_error": "In our tests on 61 crystals, our DFT code and VASP agreed within 0.05 eV on a centre and 1 point on a share nine times in ten, but another choice of orbitals often changes a share by 10 to 60% of itself, and typically moves a centre by 0.1 eV, or by 0.3 for an early metal's d and 0.7 for a metal's p."}, "notes": ["Our DFT code projects the states on free atoms' orbitals, made orthogonal by Löwdin's method, and our own script averages over energy, so counts and shares are approximate.", "A shell's centre is the mean energy of the middle 80% of its filled states, over all its element's atoms, and its marks are the means around their 10% and 90% points. Its count includes its share of the bonds, so a formally empty shell has one too.", "Energies are from the Fermi level, and states are counted down to −12 eV, or −17 for Ti 3d, Bi 6s and Bi 6p. A shell may have gaps between its marks, so its centre is a mean and needn't be a level. Weight in a distant band can pull a mark far out, and the centre too.", "Densities of states are of both spins, and are converged to about 5%, except beside narrow peaks and in dips. Those at the Fermi level are averaged over about 0.1 eV, so beside a steep edge they take in its tail.", "The rest of the states lies in shells that aren't named, such as most elements' outer s, or in no orbital, as between the atoms. Most metals' empty p shells aren't projected on, so their neighbours' counts and shares take in part of that weight.", "These states are calculated without spin–orbit coupling, which would split Bi 6p and Ir 5d.", "The remaining notes are on the crystal's structure and ground state.", "r²SCAN can give a metal moments that are too large, or that the real one lacks, and can choose the wrong order."], "caution": "The crystal's structure or ground state is in some doubt; see the notes after the results.", "values": {"filled_shells": {"Ti 3d": {"electrons_per_atom": 2.9, "centre_eV": -1.78, "lower_mark_eV": -4.5, "upper_mark_eV": -0.4}, "Ir 5d": {"electrons_per_atom": 7.8, "centre_eV": -3.9, "lower_mark_eV": -5.5, "upper_mark_eV": -1.7}, "Bi 6s": {"electrons_per_atom": 1.7, "centre_eV": -11.43, "lower_mark_eV": -12.1, "upper_mark_eV": -8.4}, "Bi 6p": {"electrons_per_atom": 3.8, "centre_eV": -3.07, "lower_mark_eV": -5.0, "upper_mark_eV": -1.1}}, "states_at_the_fermi_level_per_eV_per_atom": 0.37, "mean_states_per_eV_per_atom_in_ranges_from_the_fermi_level": {"−1.5 to 0 eV": 0.87, "−0.3 to 0 eV": 0.34, "0 to 0.3 eV": 0.82, "0 to 1.5 eV": 1.2}, "shares_at_the_fermi_level_percent": {"Ti 3d": 84, "Ir 5d": 6, "Bi 6p": 5, "the rest": 4}, "states_at_the_fermi_level_per_eV_per_atom_of_its_element": {"Ti 3d": 0.55, "Ir 5d": 0.16, "Bi 6s": 0.003, "Bi 6p": 0.066}}, "structure": {"cell": {"a": 10.585, "c": 5.13}, "sites": [["Ti", "16k", 0.0839, 0.2009, 0], ["Ir", "4a", 0, 0, 0.25], ["Bi", "8h", 0.1415, 0.6415, 0]], "relaxed_in": "r²SCAN", "starting_structure": "a guess, made by putting other elements into another crystal's structure, and relaxing or resizing it with learned potentials"}, "ground_state": {"method": "r²SCAN", "program": "our DFT code", "energy_above_hull_meV_per_atom": 0, "magnetic_order": "antiferromagnetic"}, "notes_on_the_results": {"notes": ["Within 1.5 eV of the Fermi level the density of states, per eV and atom and averaged over about 0.1 eV, is highest (1.64) at the upper end of that range. Within 1.5 eV of the Fermi level it is lowest (0.30) at −0.10 eV.", "The remaining notes are on the crystal's structure and ground state.", "In its magnetic order, a distortion shifts atoms by up to 0.02 Å, which is averaged out in the structure that is given."]}, "run_times": {"this_property": ["Our DFT code, r²SCAN single point with density of states (14 atoms, 8×8×8 k-mesh, 14×14×14 k-mesh for the density of states, spin-polarised): 9.5 min on 16 vCPUs (AMD EPYC)."]}}